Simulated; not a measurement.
{"formula": "Bi2CuF12", "space_group": "P-1", "property": "band gap", "method": {"name": "HSE06, without phonons or spin–orbit coupling, but for the values that name the coupling", "program": "dft", "known_error": "In our tests on 44 magnetic insulators of 3d metals, HSE06 missed the measured gap, mostly an edge of absorption, by 0.7 eV on average, and was usually too wide."}, "notes": ["The least direct gap is taken within one spin.", "Excitations within a partly filled d shell can absorb light far below this gap.", "That is with the moments along c, and is only an estimate, since a magnet's band edges may be other states in the two methods.", "Coordinates of k are in the reciprocal axes of the conventional cell.", "The remaining notes are on the crystal's structure and ground state.", "r²SCAN+rVV10 can choose the wrong magnetic order, or give one to a crystal that really has none."], "caution": "The crystal's structure or ground state is in some doubt; see the notes after the results.", "structure": {"cell": {"a": 4.984, "b": 5.402, "c": 8.594, "alpha": 75.24, "beta": 88.64, "gamma": 63.22}, "sites": [["Bi", "2i", 0.2174, 0.5189, 0.7236], ["Cu", "1a", 0, 0, 0], ["F", "2i", 0.1875, 0.2459, 0.9407], ["F", "2i", 0.183, 0.2491, 0.6174], ["F", "2i", 0.2208, 0.2427, 0.2804], ["F", "2i", 0.2576, 0.7512, 0.8755], ["F", "2i", 0.3017, 0.7588, 0.535], ["F", "2i", 0.3368, 0.7305, 0.2023]], "relaxed_in": "r²SCAN+rVV10", "starting_structure": "a guess, made by putting other elements into another crystal's structure, and relaxing or resizing it with learned potentials"}, "values": {"band_gap_eV": 2.83, "gap_type": "between opposite spins", "valence_top_at": "zone-boundary point k = (0, 0, 0.5)", "conduction_bottom_at": "Γ", "least_direct_gap_eV": 2.87, "least_direct_gap_at": "Γ", "band_gap_with_spin_orbit_eV": 2.83, "sizes_of_the_largest_moments_within_atomic_spheres_μB": {"Cu": 0.84}}, "ground_state": {"method": "r²SCAN+rVV10", "program": "dft", "energy_above_hull_meV_per_atom": 13, "band_gap_eV": 0.77, "band_gap_with_spin_orbit_eV": 0.77, "magnetic_order": "ferromagnetic", "kind_of_order_is_decided_in_this_method": false}, "notes_on_the_results": {"notes": ["The valence top is in the minority spin, and the conduction bottom in the other.", "Spin–orbit coupling doesn't change the gap in r²SCAN+rVV10 on this structure, and so is taken not to change HSE06's.", "The coupling changes the ground state's gap, and its direct gaps on average, by so little that the bands are taken not to be inverted by it.", "The remaining notes are on the crystal's structure and ground state.", "The magnetic order is undecided, since the lowest states are too close to rank with confidence."]}, "run_times": {"this_property": ["HSE06 single point with band energies (15 atoms, 40 k-points, bands at 6 k-points, spin-polarised): 54 s on 16 vCPUs (AMD EPYC)."]}}